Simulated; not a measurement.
{"reaction": "Ir(CH2CHCH2)(CO)2 + CH3CH2I → Ir(CH2CHCH2)(C2H5)I(CO)2", "what": "Oxidative addition in the gas: the metal inserts into the C–I bond of CH3CH2I.", "abbreviations": {"CH2CHCH2": "allyl"}, "about": "One reaction of two uncharged molecules in the gas. The first is a precursor for atomic layer or chemical vapour deposition, a fragment of one or the product of its earlier exchanges, and the other a co-reactant, etchant, by-product or radical that it may meet. Such reactions run where doses overlap, and are only analogues of those on a surface. The reaction was listed by rule, so the same pair may react faster in another way, and its molecules may never have been made. Each is taken as a monomer, though some, such as BH3 and many of Al's, dimerise. Formulas show which atoms are joined, and no multiple bonds.", "method": {"program": "PySCF 2.15.1, in Gaussian basis sets with density fitting. Elements beyond Kr have scalar-relativistic core potentials, and lighter ones no relativity.", "search": "The learned potential OrbMol-v2 searched each molecule's shapes, conformers and spins. It sought the path from random guesses with the bonds half made, and by drawing the free molecules together, and followed each saddle down on both sides. Isomers of one complex are taken to interconvert freely.", "structures": "The lowest few forms of each molecule and the lowest path's saddles were relaxed in ωB97X-D3(BJ), in def2-TZVP with def2-SVP on C and H. So were that path's intermediates, and the reactants' complex and the deepest one where the potential binds them by over 34 kJ/mol, in one whole spin. That functional also gave the harmonic vibrations (by finite differences), the dipoles, the Mayer bond orders and the Hirshfeld charges, whose free atoms are spherical, spin-restricted Hartree–Fock ones.", "energies": "Single points on those structures in def2-TZVPD, with no counterpoise correction. ωB97M-V is the main method, and each molecule has the spin that is lowest in it. Open shells are unrestricted, and so is a singlet saddle, pair's complex or molecule with a partly filled d shell, where ωB97X-D3(BJ) finds that lower. Those states were tested for stability only in that functional, from which the others start. The d⁰ molecules of Cr, Ru and Os were tested too, unless a doubt says otherwise, but are taken as open shells only where all four functionals prefer that by 8 kJ/mol or more, since exact exchange favours it. Other singlet molecules are restricted and untested. r²SCAN has no exact exchange, and usually puts barriers too low. Spin–orbit coupling is left out, but for the levels of free O, OH and halogen atoms, which are from separate first-order PBE0 runs in our DFT code.", "thermal_terms": "Ideal gases at 1 bar, of rigid rotors with unscaled harmonic vibrations, each in one conformer. The entropy of modes under about 100 cm⁻¹ is damped by Grimme's formula. All the methods share these terms.", "rates": "Transition-state theory from the free reactants over each saddle, with Eckart's tunnelling. That is in series with their meeting, as hard spheres 5 Å across, and with the products' parting, by detailed balance with such a meeting (or for a single product, with its falling apart at kT/h). They're forward rates, in the limit of high pressure, with any complex in a steady state. An error of 10 kJ/mol changes one eightfold at 300 °C. The shared entropies' error can be tenfold too, and isn't in the spread."}, "known_errors": ["Against measurements on small molecules, ωB97M-V missed three of our five marks. Its reaction enthalpies are off by 7 kJ/mol on average (8%) in 27 cases with no transition metal, which passed, and by 20 (24%) in 14 with one, which missed. Its 16 rates of abstraction are off threefold on average, which passed. Its 12 other rates are off twentyfold, and their changes between like cases by 106%, which missed. The worst are its only two of transition metals: Ti(NMe2)4 with NH3 is ten million times too slow, for no known reason, and Fe(CO)4 with H2, which changes spin, 20,000 times too fast. Its 20 activation energies are off by 7 kJ/mol (42%), which missed. In that order CCSD(T), which lacks that Ti case, is off by 6%, 16%, elevenfold, eightfold and 21%. Four more cases have no calculated rate. Nearly all the rates are of silanes and germanes, and none is of Mo, W, Ru, Rh or Ir, nor of an exchange between centres, a silylation, an addition to an oxo or a transfer of O.", "In 47 random cases with a rate, most of them small, a separate search from other random starts gave one over ten times higher in 1 (2%), by 300,000 times, and over ten times lower in 2.", "DFT refines only the potential's lowest saddle for a stage, unless that fails. "], "molecules": {"Ir(CH2CHCH2)(CO)2": {"spin": "singlet", "charges_e": ["Ir -0.00"], "dipole_D": 2.63, "symmetry_number": 1}, "CH3CH2I": {"spin": "singlet", "reacting_bonds": ["C–I 2.13 Å, order 1.03"], "charges_e": ["C -0.08"], "dipole_D": 1.91, "symmetry_number": 1}, "Ir(CH2CHCH2)(C2H5)I(CO)2": {"search": "This form is from a further search, which made its ligands change places. It's 20 kJ/mol under the first search's in ωB97M-V, from which the path was sought.", "spin": "singlet", "reacting_bonds": ["Ir–C 2.14 Å, order 0.82", "Ir–I 2.74 Å, order 0.62"], "charges_e": ["Ir +0.18"], "dipole_D": 5.21, "symmetry_number": 1}}, "the_parted_bond_in_the_product": "C–I 4.87 Å, order 0.14", "reaction_enthalpy_at_298_K_kJ_mol": {"ωB97M-V": -91.8, "PW6B95-D3(BJ)": -76.8, "PBE0-D3(BJ)": -83.6, "r²SCAN-D4": -80.6, "range": "15.0 kJ/mol, 18% of their mean size", "signs": "agree"}, "of_which_zero_point_kJ_mol": 8.8, "reaction_entropy_at_298_K_J_mol_K": -189.3, "ωB97M-V_reaction_free_energy_at_1_bar_kJ_mol": {"100 °C": -20.8, "200 °C": -1.5, "300 °C": 17.7, "400 °C": 36.7}, "paths": [{"whole_spin": "singlet", "tries": 176, "path": "The lowest found. A lower one may exist.", "stages": [{"saddle_between": "the reactants' complex and the product, by descents in DFT", "imaginary_mode_cm-1": "495i", "enthalpy_over_the_free_reactants_at_298_K_kJ_mol": {"ωB97M-V": 139.5, "PW6B95-D3(BJ)": 133.4, "PBE0-D3(BJ)": 129.3, "r²SCAN-D4": 122.9, "range": "16.6 kJ/mol, 13% of their mean size", "signs": "agree"}, "of_which_zero_point_kJ_mol": 0.4, "entropy_at_298_K_J_mol_K": -176.8, "parting": ["C–I 2.57 Å, order 0.63"], "forming": ["Ir–C 2.71 Å, order 0.29", "Ir–I 2.78 Å, order 0.43"], "charge_on_the_first_reactants_atoms_e": -0.04, "structure_Å": "Ir 0.00 0.00 0.00; C 1.14 0.38 -1.91; H 0.59 0.72 -2.79; H 1.77 -0.50 -2.06; C 1.45 1.32 -0.90; H 1.12 2.36 -0.98; C 1.98 0.81 0.34; H 2.70 -0.02 0.29; H 2.16 1.53 1.14; C -1.64 -0.54 -0.81; O -2.61 -0.86 -1.33; C -0.83 1.06 1.32; O -1.32 1.78 2.08; C -1.02 -2.12 2.48; H -1.36 -2.99 1.89; H -1.76 -1.32 2.37; H -0.99 -2.44 3.54; C 0.37 -1.70 2.09; H 1.13 -2.44 2.31; H 0.69 -0.72 2.46; I 0.92 -2.61 -0.25"}]}], "rates": {"°C": [100, 200, 300, 400], "log10_rate_constant_cm3_per_molecule_and_s": {"ωB97M-V": [-35.2, -31.0, -28.2, -26.3], "PW6B95-D3(BJ)": [-34.4, -30.3, -27.7, -25.8], "PBE0-D3(BJ)": [-33.8, -29.9, -27.3, -25.5], "r²SCAN-D4": [-32.9, -29.2, -26.7, -25.0], "range": [2.3, 1.8, 1.5, 1.3]}, "ωB97M-V_log10_chance_per_collision": [-25.5, -21.4, -18.7, -16.7], "ωB97M-V_limited_at_300_°C_by": "a saddle", "ωB97M-V_tunnelling_factor_at_the_highest_saddle": [1.2, 1.1, 1.1, 1.0]}, "doubts": ["A single product has to lose its energy in collisions, so at a reactor's low pressure the rate can be far lower, or the product may fall apart in another way.", "Only side-on paths were sought, and none by attack on the carbon's back or by radicals.", "Some of these results are doubtful; see the notes after them."], "notes_on_the_results": {"doubts": ["The product's values are for its lowest isomer, whose new ligands are 174° apart. The path may end in a higher isomer that has them side by side, and no way between the two was sought."]}, "run_times": ["search over shapes, conformers and spins, with the learned potential OrbMol-v2, 3 runs (8 to 21 atoms): 19 to 205 s each on 4 vCPUs (AMD EPYC, Intel Xeon).", "ωB97X-D3(BJ) relaxations and vibrations, and single points in four functionals, in PySCF (13 atoms): 795 s on 8 vCPUs (AMD EPYC).", "ωB97X-D3(BJ) relaxations and vibrations, and single points in four functionals, in PySCF (8 atoms): 100 s on 4 vCPUs (AMD EPYC).", "ωB97X-D3(BJ) relaxations and vibrations, and single points in four functionals, in PySCF, 2 runs (21 atoms): 3,132 to 3,695 s each on 16 vCPUs (AMD EPYC).", "search for a reaction's path, with the learned potential OrbMol-v2, 2 runs (21 atoms): 845 to 1,087 s each on 16 vCPUs (AMD EPYC, Intel Xeon).", "ωB97X-D3(BJ) saddle search and vibrations, and single points in four functionals, in PySCF (21 atoms): 3,668 s on 16 vCPUs (AMD EPYC).", "search for forms with the ligands in other places, with the learned potential OrbMol-v2 (21 atoms): 48 s on 4 vCPUs (Intel Xeon)."]}